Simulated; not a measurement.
{"series": "Thermal ALD from TiI4 and AlH(CH3)2", "what_changes": "the film or its face", "about": "These values are gathered from the members' own records, and the series may have further members that aren't given here. A pair of members is compared in the methods that have both. The methods disagree on it if two put it in opposite orders, each by more than any stated margin, and it's otherwise too close to tell if one is within that margin. Signs are counted likewise. A percentage is null where the mean size is within the margin. Agreement between methods doesn't show that they're right.", "quantities": [{"quantity": "the width of the film's window of self-limited growth up to 400 °C, in K (25 for each temperature in it)", "methods_and_checks": ["Our own mean-field simulations of thermal ALD on one face of the film, every 25 °C from 50 to 650 °C, with rate constants from plane-wave DFT: rev-vdW-DF2's structures and vibrations, and each functional's single points. Doses are 10 Pa of the precursor for 2 s and 100 Pa of each co-reactant for 10 s. optB88-vdW is close kin to rev-vdW-DF2, and RPBE has no dispersion, which can give a molecule a false barrier to landing. The model has only the film's own surface and buries free carbon only where a quantity says so, so it can miss the decomposition that ends a real window. It assumes that by-products never return, so that an uphill cycle can run, that a dose of Si or B limits itself, and that just one layer of a compound film can react in a cycle, and mixes freely. It also assumes that H and a co-reactant's own species don't crowd the precursor's, though in DFT's layers they do. Many windows rest on that, so a note gives rev-vdW-DF2's value with shared crowding where it differs. Each cycle has its own list of steps, whose choice can change a carbon-bearing precursor's growth hundreds of times, and decide whether there is any. A full layer can jam, since a step's products need their whole size in it, which can give a false lack of growth. Growth can be very sensitive to those sizes: making one residue 7% smaller cut one cycle's a hundredfold, and giving fragments that differ only in H their own sizes, in place of one, moved some onsets by over 200 K, in several functionals alike. Growth counts as the film's where it's near its composition, the precursor doesn't go on depositing with its residues, and no one foreign solid stays favoured, with over one atom a nm² of its foreign elements on the face, through all the doses (in unlimited growth, the precursor's) of the last cycle, or of most of the last ones where they swing. One usually is after some dose, so a real film may be impure. Growth doesn't count as self-limited where a longer dose of the precursor, or of a co-reactant with Al or Zn, was found to raise the deposit steeply, to several layers. All four functionals put every checked deposition from a halide, a carbonyl or RuO4 too far uphill, by about half of its enthalpy's mean size, so a lack of growth, or etching, may be false even where they agree. This model missed our pass mark against published processes (70% of each outcome right, and temperatures within 50 K, better than guessing their median and 75% in order). So did an earlier version, whose cases guided its changes. It ran at its own doses, on flat faces, and is fitted to no case, but wasn't built blind to any. Growth counted, self-limited or not, at any temperature that the paper tried, unless one foreign solid stayed favoured. The figures are rev-vdW-DF2's. Its new cases are too few for a pass. Of 6 processes that grew the metal, it grew it in 3, but all of those are just old cases with one more dose. In 6 that grew an oxide or a nitride, it grew no metal, but nothing else either. For 7 precursors, its temperatures of decomposition were a mean 219 K from the published ones (42% of the absolute temperature; +162 K with its sign), or 120 K (23%; +40 K) if their carbon can become graphite, against 85 K for guessing their median. Many of the published ones are only upper bounds, and one is disputed. On the old cases, which are no test of the changes, it grew the metal in 19 of the 24 that did (RPBE in 4, and rev-vdW-DF2 in 2 if every adsorbate crowds every other), and wrongly in 3 of the 11 that didn't. It was off by 78 K (16%; +58 K) in 18 lowest reported temperatures of growth, against 47 K for guessing, and by 267 K (50%; +255 K) in 8 of decomposition, or 126 K (24%; +37 K) with graphite, against 86 K. Temperatures outside 50 to 650 °C count as those ends, and without graphite 9 of the 15 precursors didn't decompose below 650 °C. Most of the processes that grew the metal burn the ligands of Ru, Rh or Ir, and none confirms the model's growth from a chloride, or of a silicide or an aluminide. The model also missed our pass mark on published processes for Co, Cu, Ni, Pt, W and four nitrides, with no silicide or aluminide among them. They were listed beforehand, but the model was then changed after runs on closely related cycles, and a few weren't calculated. In rev-vdW-DF2 it grew the metal in 13 of 15 that did (7 if every adsorbate crowds every other, and 4 in RPBE), though two of those were only a Cu precursor's own decomposition. The count stayed at 13 until more of nitrogen's steps were added, which made it 14, but that came after these results had been seen, so the gain is no test. It grew the metal in just 2 of 12 more that had been set aside as poorer tests. It grew a conducting nitride in 2 of 10 that did, and only from 450 °C. Of 28 that gave an oxide, another nitride or nothing, it wrongly grew the conductor in 11 (4 with that crowding), and nothing in 14. With O₂ or O₃ as the only co-reactant, all 12 processes of Co, Cu, Ni and W really gave oxides, but it gave the metal in 7. It was off by a mean 122 K (23% of the absolute temperature; +89 K with its sign) in 11 lowest reported temperatures of growth, most of all on the nitrides, against 79 K for guessing their median. In 11 temperatures of decomposition, many only bounds and none on Cu or Ni, it was off by 264 K (51%; +264 K), or 135 K (26%; +84 K) with graphite, against 66 K. Those figures count as 650 °C the 2 that didn't grow below that, and the 7 that didn't decompose (1 with graphite)."], "members": [{"member": "Al₃Ti(110)", "note": "TiI3 (which is assumed to be as volatile as TiBr3) leaves as fast as its vapour pressure in the model allows at 200 to 275 °C in r²SCAN+rVV10; 200 to 225 °C in optB88-vdW. That rate is an upper bound, and the pressure can be several powers of ten off, so any etching, onset or end of growth there is unsure. In rev-vdW-DF2 at 200 to 400 °C a dose converts or removes nearly all of the main solid in the one layer within reach, so with a deeper reach it might go on. Near or below the simulated amounts of C*, DFT's layers rebuild the face or react, so their saturation is unsure, and a real face may go on reacting.", "rev-vdW-DF2": 0.0, "r²SCAN+rVV10": 0.0, "optB88-vdW": 0.0, "RPBE": 0.0}, {"member": "γ-TiAl(110)", "note": "TiI3 (which is assumed to be as volatile as TiBr3) leaves as fast as its vapour pressure in the model allows at 200 to 225 °C in r²SCAN+rVV10; 200 to 225 °C in optB88-vdW. That rate is an upper bound, and the pressure can be several powers of ten off, so any etching, onset or end of growth there is unsure. In rev-vdW-DF2 at 250 to 350 °C a dose converts or removes nearly all of the main solid in the one layer within reach, so with a deeper reach it might go on. Near or below the simulated amounts of C*, DFT's layers rebuild the face or react, so their saturation is unsure, and a real face may go on reacting.", "rev-vdW-DF2": 0.0, "r²SCAN+rVV10": 0.0, "optB88-vdW": 0.0, "RPBE": 0.0}], "agreement": {"margin": 25.0, "all methods but RPBE": {"on_each_member's_sign": {"agree": 0, "disagree": 0, "too_close_to_tell": 2}, "on_each_pair's_order": {"agree": 0, "disagree": 0, "too_close_to_tell": 1}}, "all methods": {"on_each_member's_sign": {"agree": 0, "disagree": 0, "too_close_to_tell": 2}, "on_each_pair's_order": {"agree": 0, "disagree": 0, "too_close_to_tell": 1}}, "r²SCAN+rVV10 against rev-vdW-DF2": {"on_each_member's_sign": {"agree": 0, "disagree": 0, "too_close_to_tell": 2}, "on_each_pair's_order": {"agree": 0, "disagree": 0, "too_close_to_tell": 1}, "mean_difference": 0.0, "mean_absolute_difference_as_percent_of_the_mean_size": null, "mean_absolute_difference_in_changes_between_members_as_percent_of_their_mean_size": null}, "optB88-vdW against rev-vdW-DF2": {"on_each_member's_sign": {"agree": 0, "disagree": 0, "too_close_to_tell": 2}, "on_each_pair's_order": {"agree": 0, "disagree": 0, "too_close_to_tell": 1}, "mean_difference": 0.0, "mean_absolute_difference_as_percent_of_the_mean_size": null, "mean_absolute_difference_in_changes_between_members_as_percent_of_their_mean_size": null}, "RPBE against rev-vdW-DF2": {"on_each_member's_sign": {"agree": 0, "disagree": 0, "too_close_to_tell": 2}, "on_each_pair's_order": {"agree": 0, "disagree": 0, "too_close_to_tell": 1}, "mean_difference": 0.0, "mean_absolute_difference_as_percent_of_the_mean_size": null, "mean_absolute_difference_in_changes_between_members_as_percent_of_their_mean_size": null}}}]}